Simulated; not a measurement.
{"formula": "Fr4ZrSe4", "space_group": "I-42m", "property": "band gap", "method": {"name": "HSE06, without phonons or spin–orbit coupling, but for the values that name the coupling", "program": "dft", "known_error": "In our tests on 150 semiconductors to which it gave 1 to 4 eV, HSE06 missed the measured gap by 0.3 eV on average, and was up to about 1 eV too narrow in ionic ones."}, "notes": ["The change that spin–orbit coupling makes to the gap is from HSE06 made self-consistent with it.", "In our tests on 16 gaps under 4 eV, HSE06 with the coupling was 0.2 eV narrower than measured on average, and it can be 1 eV narrower in an ionic crystal.", "The remaining notes are on the crystal's structure and ground state.", "Nearly all the compounds of Fr from which the hull is built are copies of like elements' compounds, so a missing competing phase is likelier than usual."], "values": {"band_gap_eV": 3.24, "gap_type": "direct", "valence_top_at": "Γ", "conduction_bottom_at": "Γ", "least_direct_gap_eV": 3.24, "band_gap_with_spin_orbit_eV": 3.1, "gap_type_with_spin_orbit": "indirect", "least_direct_gap_with_spin_orbit_eV": 3.22}, "structure": {"cell": {"a": 7.359, "c": 14.6}, "sites": [["Fr", "8i", 0.1941, 0.1941, 0.3548], ["Zr", "2a", 0, 0, 0], ["Se", "8i", 0.1975, 0.1975, 0.1018]], "relaxed_in": "r²SCAN+rVV10", "starting_structure": "a guess, made by putting other elements into another crystal's structure, with its cell estimated from like compounds, by learned potentials and a fit to DFT's volumes"}, "ground_state": {"method": "r²SCAN+rVV10", "program": "dft", "energy_above_hull_meV_per_atom": 4, "band_gap_eV": 2.81, "band_gap_with_spin_orbit_eV": 2.7, "magnetic_order": "none"}, "run_times": {"this_property": ["HSE06 single point with band energies, 2 runs (9 atoms): 9 s (16 k-points, bands at 1 k-point) and 29 s (3×3×3 k-mesh, bands at 5 k-points) on 32 vCPUs.", "HSE06+SOC single point with band energies (9 atoms, 16 k-points, bands at 1 k-point): 9.5 min on 32 vCPUs (Intel Xeon).", "Together these used 5.4 vCPU-hours."]}}